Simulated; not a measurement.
{"series": "On the (10-14) face of a dichloride of the CdCl₂ type, a metal atom takes 2 CO", "what_changes": "the compound", "about": "These values are gathered from the members' own records, and the series may have further members that aren't given here. A pair of members is compared in the methods that have both. The methods disagree on it if two put it in opposite orders, each by more than any stated margin, and it's otherwise too close to tell if one is within that margin. Signs are counted likewise. A percentage is null where the mean size is within the margin. Agreement between methods doesn't show that they're right.", "quantities": [{"quantity": "the energy to take up the last ligand, in eV", "methods_and_checks": ["A model of a step in thermal atomic layer etching. Materials and reagents are varied systematically, so this pair needn't be a known or workable etch. Each value is the energy of its equation's right side less the left, so a large positive one is a very unfavourable step. What isn't in square brackets is a gas. Each gas is the one written molecule, though some would condense or form dimers, as those of Al and Ga do strongly. Plane-wave PAW DFT, with no zero-point terms. Learned potentials proposed the structures, r²SCAN+rVV10 converged them, and any other method is a single point on those. RPBE has no dispersion term, so can put a state that dispersion binds, as it does a large adsorbed molecule, far too high. This sort of step hasn't been checked against measurements on surfaces. With two or more ligands on the atom, one search alone can miss a far lower form. "], "members": [{"member": "CoCl₂", "note": "[Co with 1 CO] + CO → [Co with 2 CO]. In r²SCAN+rVV10 another spin of the surface lies within 0.3 eV, which the other methods didn't calculate and may prefer. With 2 CO, a form with a ligand on a neighbouring atom may lie lower. The Co ion's spin changes, on which methods differ much. HSE06-D3(BJ) is less sure here.", "r²SCAN+rVV10": -0.14, "HSE06-D3(BJ)": 0.71, "rev-vdW-DF2": -0.9, "RPBE": -0.66, "ωB97M-V": 1.04}, {"member": "FeCl₂", "note": "[Fe with 1 CO] + CO → [Fe with 2 CO]. In r²SCAN+rVV10 another spin of the surface lies within 0.3 eV, which the other methods didn't calculate and may prefer. With 2 CO, a form with a ligand on a neighbouring atom may lie lower. With 2 CO, 1 of the surface's own Cl has gone to a new site, and that state's energy includes this, on which the methods can differ much. HSE06-D3(BJ), RPBE and rev-vdW-DF2 are less sure here. Its own record lists a doubt.", "r²SCAN+rVV10": -0.17, "HSE06-D3(BJ)": 0.38}, {"member": "MgCl₂", "note": "[Mg with 1 CO] + CO → [Mg with 2 CO]. With 2 CO, 1 of the surface's own Cl has gone to a new site, and that state's energy includes this, on which the methods can differ much. In r²SCAN+rVV10 the last CO's uptake costs energy. Only forms that hold it on this Mg atom were counted, so that state may be a forced one, whose energy includes the cost of opening the site, or a lower form was missed. The bonds that tie the atom to the surface fall from 5 to 4. By a learned potential, the surface with 2 CO on its Mg atom is metastable by about 0.7 eV.", "r²SCAN+rVV10": 0.33, "HSE06-D3(BJ)": 0.41, "rev-vdW-DF2": 0.36, "RPBE": 0.7, "ωB97M-V": 0.47}, {"member": "MnCl₂", "note": "[Mn with 1 CO] + CO → [Mn with 2 CO]. With 2 CO, 1 of the surface's own Cl has gone to a new site, and that state's energy includes this, on which the methods can differ much. In r²SCAN+rVV10 the last CO's uptake costs energy. Only forms that hold it on this Mn atom were counted, so that state may be a forced one, whose energy includes the cost of opening the site, or a lower form was missed. The bonds that tie the atom to the surface fall from 5 to 4. By a learned potential, the surface with 2 CO on its Mn atom is metastable by about 0.6 eV.", "r²SCAN+rVV10": 0.22, "HSE06-D3(BJ)": 0.35, "rev-vdW-DF2": 0.22, "RPBE": 0.57, "ωB97M-V": 0.41}, {"member": "NiCl₂", "note": "[Ni with 1 CO] + CO → [Ni with 2 CO]. With 2 CO, a form with a ligand on a neighbouring atom may lie lower. With 2 CO, 1 of the surface's own Cl has gone to a new site, and that state's energy includes this, on which the methods can differ much.", "r²SCAN+rVV10": 0.12, "HSE06-D3(BJ)": 0.32, "rev-vdW-DF2": 0.09, "RPBE": 0.51, "ωB97M-V": 0.4}]}, {"quantity": "the energy for the atom to leave with its ligands, in eV", "methods_and_checks": ["A model of a step in thermal atomic layer etching. Materials and reagents are varied systematically, so this pair needn't be a known or workable etch. Each value is the energy of its equation's right side less the left, so a large positive one is a very unfavourable step. What isn't in square brackets is a gas. Each gas is the one written molecule, though some would condense or form dimers, as those of Al and Ga do strongly. Plane-wave PAW DFT, with no zero-point terms. Learned potentials proposed the structures, r²SCAN+rVV10 converged them, and any other method is a single point on those. RPBE has no dispersion term, so can put a state that dispersion binds, as it does a large adsorbed molecule, far too high. This sort of step hasn't been checked against measurements on surfaces. With two or more ligands on the atom, one search alone can miss a far lower form. "], "members": [{"member": "CoCl₂", "note": "[Co with 2 CO] → [vacancy] + CoCl₂(CO)₂. With 2 CO, a form with a ligand on a neighbouring atom may lie lower. In r²SCAN+rVV10 another spin of the surface lies within 0.3 eV, which the other methods didn't calculate and may prefer. In r²SCAN+rVV10 another spin of CoCl₂(CO)₂ lies within 0.3 eV, which the other methods didn't calculate and may prefer. HSE06-D3(BJ) is less sure here.", "r²SCAN+rVV10": 1.66, "HSE06-D3(BJ)": 1.53, "rev-vdW-DF2": 1.37, "ωB97M-V": 1.56}, {"member": "FeCl₂", "note": "[Fe with 2 CO] → [vacancy] + FeCl₂(CO)₂. With 2 CO, a form with a ligand on a neighbouring atom may lie lower. In r²SCAN+rVV10 another spin of the surface lies within 0.3 eV, which the other methods didn't calculate and may prefer. With 2 CO, 1 of the surface's own Cl has gone to a new site, and that state's energy includes this, on which the methods can differ much. HSE06-D3(BJ), RPBE and rev-vdW-DF2 are less sure here. Its own record lists a doubt.", "r²SCAN+rVV10": 1.36, "HSE06-D3(BJ)": 2.35}, {"member": "MgCl₂", "note": "[Mg with 2 CO] → [vacancy] + MgCl₂(CO)₂. With 2 CO, 1 of the surface's own Cl has gone to a new site, and that state's energy includes this, on which the methods can differ much. In r²SCAN+rVV10 the last CO's uptake costs energy. Only forms that hold it on this Mg atom were counted, so that state may be a forced one, whose energy includes the cost of opening the site, or a lower form was missed. The bonds that tie the atom to the surface fall from 5 to 4. By a learned potential, the surface with 2 CO on its Mg atom is metastable by about 0.7 eV.", "r²SCAN+rVV10": 2.56, "HSE06-D3(BJ)": 2.61, "rev-vdW-DF2": 2.27, "RPBE": 0.83, "ωB97M-V": 2.55}, {"member": "MnCl₂", "note": "[Mn with 2 CO] → [vacancy] + MnCl₂(CO)₂. With 2 CO, 1 of the surface's own Cl has gone to a new site, and that state's energy includes this, on which the methods can differ much. In r²SCAN+rVV10 the last CO's uptake costs energy. Only forms that hold it on this Mn atom were counted, so that state may be a forced one, whose energy includes the cost of opening the site, or a lower form was missed. The bonds that tie the atom to the surface fall from 5 to 4. In r²SCAN+rVV10 another spin of MnCl₂(CO)₂ lies within 0.3 eV, which the other methods didn't calculate and may prefer. By a learned potential, the surface with 2 CO on its Mn atom is metastable by about 0.6 eV.", "r²SCAN+rVV10": 2.12, "HSE06-D3(BJ)": 2.37, "rev-vdW-DF2": 1.57, "RPBE": 0.07, "ωB97M-V": 2.47}, {"member": "NiCl₂", "note": "[Ni with 2 CO] → [vacancy] + NiCl₂(CO)₂. With 2 CO, a form with a ligand on a neighbouring atom may lie lower. With 2 CO, 1 of the surface's own Cl has gone to a new site, and that state's energy includes this, on which the methods can differ much. The Ni ion's spin changes, on which methods differ much.", "r²SCAN+rVV10": 2.03, "HSE06-D3(BJ)": 2.08, "rev-vdW-DF2": 1.14, "RPBE": -0.4, "ωB97M-V": 2.4}]}, {"quantity": "the energy of the whole removal from this site, in eV", "methods_and_checks": ["A model of a step in thermal atomic layer etching. Materials and reagents are varied systematically, so this pair needn't be a known or workable etch. Each value is the energy of its equation's right side less the left, so a large positive one is a very unfavourable step. What isn't in square brackets is a gas. Each gas is the one written molecule, though some would condense or form dimers, as those of Al and Ga do strongly. Plane-wave PAW DFT, with no zero-point terms. Learned potentials proposed the structures, r²SCAN+rVV10 converged them, and any other method is a single point on those. RPBE has no dispersion term, so can put a state that dispersion binds, as it does a large adsorbed molecule, far too high. This sort of step hasn't been checked against measurements on surfaces. With two or more ligands on the atom, one search alone can miss a far lower form. "], "members": [{"member": "CoCl₂", "note": "[surface] + 2 CO → [vacancy] + CoCl₂(CO)₂. In r²SCAN+rVV10 another spin of CoCl₂(CO)₂ lies within 0.3 eV, which the other methods didn't calculate and may prefer. The Co ion's spin changes, on which methods differ much. HSE06-D3(BJ) is less sure here.", "r²SCAN+rVV10": 0.89, "HSE06-D3(BJ)": 1.84, "rev-vdW-DF2": -0.21, "RPBE": -0.79, "ωB97M-V": 2.3}, {"member": "FeCl₂", "note": "[surface] + 2 CO → [vacancy] + FeCl₂(CO)₂. HSE06-D3(BJ), RPBE and rev-vdW-DF2 are less sure here. Its own record lists a doubt.", "r²SCAN+rVV10": 0.57, "HSE06-D3(BJ)": 2.31, "rev-vdW-DF2": -0.35, "RPBE": -1.16}, {"member": "MgCl₂", "note": "[surface] + 2 CO → [vacancy] + MgCl₂(CO)₂.", "r²SCAN+rVV10": 2.44, "HSE06-D3(BJ)": 2.61, "rev-vdW-DF2": 2.25, "RPBE": 1.4, "ωB97M-V": 2.62}, {"member": "MnCl₂", "note": "[surface] + 2 CO → [vacancy] + MnCl₂(CO)₂. In r²SCAN+rVV10 another spin of MnCl₂(CO)₂ lies within 0.3 eV, which the other methods didn't calculate and may prefer.", "r²SCAN+rVV10": 1.91, "HSE06-D3(BJ)": 2.35, "rev-vdW-DF2": 1.42, "RPBE": 0.55, "ωB97M-V": 2.52}, {"member": "NiCl₂", "note": "[surface] + 2 CO → [vacancy] + NiCl₂(CO)₂. The Ni ion's spin changes, on which methods differ much.", "r²SCAN+rVV10": 1.39, "HSE06-D3(BJ)": 1.86, "rev-vdW-DF2": 0.45, "RPBE": -0.27, "ωB97M-V": 2.35}], "agreement": {"margin": 0.03, "all methods but RPBE": {"on_each_member's_sign": {"agree": 3, "disagree": 2}, "on_each_pair's_order": {"agree": 7, "disagree": 2, "too_close_to_tell": 1}}, "all methods": {"on_each_member's_sign": {"agree": 2, "disagree": 3}, "on_each_pair's_order": {"agree": 7, "disagree": 2, "too_close_to_tell": 1}}, "HSE06-D3(BJ) against r²SCAN+rVV10": {"on_each_member's_sign": {"agree": 5, "disagree": 0}, "on_each_pair's_order": {"agree": 7, "disagree": 2, "too_close_to_tell": 1}, "mean_difference": 0.754, "mean_absolute_difference_as_percent_of_the_mean_size": 52.4, "mean_absolute_difference_in_changes_between_members_as_percent_of_their_mean_size": 76.7}, "rev-vdW-DF2 against r²SCAN+rVV10": {"on_each_member's_sign": {"agree": 3, "disagree": 2}, "on_each_pair's_order": {"agree": 10, "disagree": 0}, "mean_difference": -0.728, "mean_absolute_difference_as_percent_of_the_mean_size": 50.6, "mean_absolute_difference_in_changes_between_members_as_percent_of_their_mean_size": 47.7}, "ωB97M-V against r²SCAN+rVV10": {"on_each_member's_sign": {"agree": 4, "disagree": 0}, "on_each_pair's_order": {"agree": 6, "disagree": 0}, "mean_difference": 0.79, "mean_absolute_difference_as_percent_of_the_mean_size": 47.7, "mean_absolute_difference_in_changes_between_members_as_percent_of_their_mean_size": 78.1}, "RPBE against r²SCAN+rVV10": {"on_each_member's_sign": {"agree": 2, "disagree": 3}, "on_each_pair's_order": {"agree": 10, "disagree": 0}, "mean_difference": -1.49, "mean_absolute_difference_as_percent_of_the_mean_size": 103.8, "mean_absolute_difference_in_changes_between_members_as_percent_of_their_mean_size": 35.7}}}, {"quantity": "the energy of the whole removal from the bulk crystal, in eV", "methods_and_checks": ["A model of a step in thermal atomic layer etching. Materials and reagents are varied systematically, so this pair needn't be a known or workable etch. Each value is the energy of its equation's right side less the left, so a large positive one is a very unfavourable step. What isn't in square brackets is a gas. Each gas is the one written molecule, though some would condense or form dimers, as those of Al and Ga do strongly. Plane-wave PAW DFT, with no zero-point terms. Learned potentials proposed the structures, r²SCAN+rVV10 converged them, and any other method is a single point on those. RPBE has no dispersion term, so can put a state that dispersion binds, as it does a large adsorbed molecule, far too high. This sort of step hasn't been checked against measurements on surfaces. With two or more ligands on the atom, one search alone can miss a far lower form. "], "members": [{"member": "CoCl₂", "note": "[Co's share of the crystal] + 2 CO → CoCl₂(CO)₂. In r²SCAN+rVV10 another spin of CoCl₂(CO)₂ lies within 0.3 eV, which the other methods didn't calculate and may prefer. The Co ion's spin changes, on which methods differ much.", "r²SCAN+rVV10": 0.34, "HSE06-D3(BJ)": 1.16, "rev-vdW-DF2": -0.44, "RPBE": -0.9, "ωB97M-V": 1.57}, {"member": "FeCl₂", "note": "[Fe's share of the crystal] + 2 CO → FeCl₂(CO)₂. Its own record lists a doubt.", "r²SCAN+rVV10": 0.32, "HSE06-D3(BJ)": 1.02, "rev-vdW-DF2": 0.02, "RPBE": -0.66}, {"member": "MgCl₂", "note": "[Mg's share of the crystal] + 2 CO → MgCl₂(CO)₂.", "r²SCAN+rVV10": 1.77, "HSE06-D3(BJ)": 1.91, "rev-vdW-DF2": 1.6, "RPBE": 0.94, "ωB97M-V": 1.93}, {"member": "MnCl₂", "note": "[Mn's share of the crystal] + 2 CO → MnCl₂(CO)₂. In r²SCAN+rVV10 another spin of MnCl₂(CO)₂ lies within 0.3 eV, which the other methods didn't calculate and may prefer.", "r²SCAN+rVV10": 1.39, "HSE06-D3(BJ)": 1.74, "rev-vdW-DF2": 1.01, "RPBE": 0.35, "ωB97M-V": 1.9}, {"member": "NiCl₂", "note": "[Ni's share of the crystal] + 2 CO → NiCl₂(CO)₂. The Ni ion's spin changes, on which methods differ much.", "r²SCAN+rVV10": 0.58, "HSE06-D3(BJ)": 1.12, "rev-vdW-DF2": -0.27, "RPBE": -0.77, "ωB97M-V": 1.51}], "agreement": {"margin": 0.03, "all methods but RPBE": {"on_each_member's_sign": {"agree": 2, "disagree": 2, "too_close_to_tell": 1}, "on_each_pair's_order": {"agree": 6, "disagree": 3, "too_close_to_tell": 1}}, "all methods": {"on_each_member's_sign": {"agree": 2, "disagree": 3}, "on_each_pair's_order": {"agree": 6, "disagree": 3, "too_close_to_tell": 1}}, "HSE06-D3(BJ) against r²SCAN+rVV10": {"on_each_member's_sign": {"agree": 5, "disagree": 0}, "on_each_pair's_order": {"agree": 8, "disagree": 1, "too_close_to_tell": 1}, "mean_difference": 0.51, "mean_absolute_difference_as_percent_of_the_mean_size": 58.0, "mean_absolute_difference_in_changes_between_members_as_percent_of_their_mean_size": 43.3}, "rev-vdW-DF2 against r²SCAN+rVV10": {"on_each_member's_sign": {"agree": 2, "disagree": 2, "too_close_to_tell": 1}, "on_each_pair's_order": {"agree": 8, "disagree": 1, "too_close_to_tell": 1}, "mean_difference": -0.496, "mean_absolute_difference_as_percent_of_the_mean_size": 56.4, "mean_absolute_difference_in_changes_between_members_as_percent_of_their_mean_size": 46.6}, "ωB97M-V against r²SCAN+rVV10": {"on_each_member's_sign": {"agree": 4, "disagree": 0}, "on_each_pair's_order": {"agree": 4, "disagree": 1, "too_close_to_tell": 1}, "mean_difference": 0.708, "mean_absolute_difference_as_percent_of_the_mean_size": 69.4, "mean_absolute_difference_in_changes_between_members_as_percent_of_their_mean_size": 71.2}, "RPBE against r²SCAN+rVV10": {"on_each_member's_sign": {"agree": 2, "disagree": 3}, "on_each_pair's_order": {"agree": 8, "disagree": 1, "too_close_to_tell": 1}, "mean_absolute_difference_as_percent_of_the_mean_size": 123.6, "mean_absolute_difference_in_changes_between_members_as_percent_of_their_mean_size": 32.9}}}]}